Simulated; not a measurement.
{"series": "Adsorption of the compounds MCp2 on Si(100)-(2×1), with one NH₂ and one H on each dimer, and every NH₂ on the same side of the row", "what_changes": "the central atom M", "about": "These values are gathered from the members' own records, and the series may have further members that aren't given here. A pair of members is compared in the methods that have both. The methods disagree on it if two put it in opposite orders, each by more than any stated margin, and it's otherwise too close to tell if one is within that margin. Signs are counted likewise. A percentage is null where the mean size is within the margin. Agreement between methods doesn't show that they're right.", "quantities": [{"quantity": "adsorption energy, in eV", "methods_and_checks": ["Plane-wave PAW DFT, with one adsorbate in a periodic slab's cell. A learned potential proposed the poses, r²SCAN+rVV10 relaxed the best, and the other functionals took its lowest structure, which they relaxed again on metals and left as it was elsewhere, so another form may be lower in them. Each value is for the lowest structure found in which the adsorbate stays whole, counted from the clean slab and the free adsorbate, and is negative for binding. A member that reacted in every start, or in effect in its lowest structure, is missing. Reactions weren't searched for and no barrier was calculated, so a member with no remark on a lower product may be only metastable too. Members can also differ in their cell, as each one's coverage shows, and unlike surfaces in their slab's thickness and in how fully they're ended."], "members": [{"member": "MgCp2", "note": "0.8 per nm²; Mg bonded to the surface's N at 2.25 Å, with 3 Mg–C bonds much stretched; its class is unchecked against measurements; its own record has a doubt", "r²SCAN+rVV10": -0.91, "rev-vdW-DF2": -0.89, "RPBE-D3": -1.07, "HSE06-D3": -1.07, "ωB97M-V": -1.01}, {"member": "CoCp2", "note": "0.8 per nm²; no bond to the surface; its class is unchecked against measurements", "r²SCAN+rVV10": -0.64, "rev-vdW-DF2": -0.58, "RPBE-D3": -0.59, "HSE06-D3": -0.67, "ωB97M-V": -0.7}, {"member": "RuCp2", "note": "0.8 per nm²; no bond to the surface; its class is unchecked against measurements", "r²SCAN+rVV10": -0.66, "rev-vdW-DF2": -0.59, "RPBE-D3": -0.63, "HSE06-D3": -0.7, "ωB97M-V": -0.72}], "agreement": {"margin": 0.05, "all methods": {"on_each_member's_sign": {"agree": 3, "disagree": 0}, "on_each_pair's_order": {"agree": 2, "disagree": 0, "too_close_to_tell": 1}}, "rev-vdW-DF2 against r²SCAN+rVV10": {"on_each_member's_sign": {"agree": 3, "disagree": 0}, "on_each_pair's_order": {"agree": 2, "disagree": 0, "too_close_to_tell": 1}, "mean_difference": 0.05, "mean_absolute_difference_as_percent_of_the_mean_size": 6.8, "mean_absolute_difference_in_changes_between_members_as_percent_of_their_mean_size": 18.5}, "RPBE-D3 against r²SCAN+rVV10": {"on_each_member's_sign": {"agree": 3, "disagree": 0}, "on_each_pair's_order": {"agree": 2, "disagree": 0, "too_close_to_tell": 1}, "mean_difference": -0.0267, "mean_absolute_difference_as_percent_of_the_mean_size": 10.9, "mean_absolute_difference_in_changes_between_members_as_percent_of_their_mean_size": 77.8}, "HSE06-D3 against r²SCAN+rVV10": {"on_each_member's_sign": {"agree": 3, "disagree": 0}, "on_each_pair's_order": {"agree": 2, "disagree": 0, "too_close_to_tell": 1}, "mean_difference": -0.0767, "mean_absolute_difference_as_percent_of_the_mean_size": 10.4, "mean_absolute_difference_in_changes_between_members_as_percent_of_their_mean_size": 48.1}, "ωB97M-V against r²SCAN+rVV10": {"on_each_member's_sign": {"agree": 3, "disagree": 0}, "on_each_pair's_order": {"agree": 2, "disagree": 0, "too_close_to_tell": 1}, "mean_difference": -0.0733, "mean_absolute_difference_as_percent_of_the_mean_size": 10.0, "mean_absolute_difference_in_changes_between_members_as_percent_of_their_mean_size": 14.8}}}]}